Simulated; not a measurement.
{"formula": "Sr2Cu3P4", "space_group": "Ibam", "property": "Bader charges", "method": {"name": "r²SCAN, with Bader's analysis of the density", "program": "our DFT code", "known_error": "In our tests on over 100 crystals, our DFT code's and VASP's mean charges of an element differed by 0.01 e in the median, and by about 0.3 e at most, in perchlorates, where our DFT code's match a calculation with all the electrons."}, "notes": ["Sites are numbered by element in the order of the structure's list, and are given only where an element's atoms differ by 0.05 e or more.", "A Bader charge is not an oxidation state: in a salt it's usually smaller, and in an alloy it also counts how the atoms share the space.", "Our own script averages the atoms' charges, and gives any maximum of the density on a bond between two like atoms of a non-metal or metalloid to those atoms.", "Electrons between the atoms, as in an electride, count as an atom's unless the density has a maximum there."], "values": {"mean_charges_e": {"Sr": 1.43, "Cu": 0.18, "P": -0.85}, "charges_of_unlike_sites_e": {"P1": -0.95, "P2": -0.75}, "mean_basin_volumes_Å3": {"Sr": 17.8, "Cu": 13.2, "P": 22.4}}, "structure": {"cell": {"a": 9.312, "b": 11.857, "c": 5.962}, "sites": [["Sr", "8j", 0.2086, 0.388, 0], ["Cu", "4a", 0, 0, 0.25], ["Cu", "8g", 0, 0.2263, 0.25], ["P", "8j", 0.1293, 0.6501, 0], ["P", "8j", 0.1346, 0.1204, 0]], "relaxed_in": "r²SCAN", "starting_structure": "a guess, made by putting other elements into another crystal's structure, and relaxing or resizing it with learned potentials"}, "ground_state": {"method": "r²SCAN", "program": "our DFT code", "energy_above_hull_meV_per_atom": 0, "magnetic_order": "none"}, "run_times": {"this_property": ["Our DFT code, r²SCAN single point with Bader charges (18 atoms, 288 k-points): 21 s on 16 vCPUs (AMD EPYC)."]}}